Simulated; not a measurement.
{"material": "Pnma PtGe(011) on C2/c Nb₂O₅(100)", "family": "metals on semiconductors and insulators", "design": {"substrate": "Nb2O5", "film": "PtGe", "fit": 1}, "method": "One abrupt interface between two stoichiometric slabs in vacuum, at 0 K, with the film strained to the substrate. Indices are on the axes of each space group's standard setting. Each crystal was relaxed beforehand in r²SCAN+rVV10 in VASP. The learned potential PET-MAD ranked its faces and endings, and with D3 chose the arrangement, and but for magnetic metals and some other magnets set the film's thinning and inner displacements and each slab's far face, which DFT holds as they are. r²SCAN+rVV10 in our DFT code (PAW, 480 eV, dipole correction) relaxed up to 6 Å on each side of the interface, and the same atoms of each slab alone, for up to three pairs of endings. The values are those of the pair with the highest work of separation less the cost of its two cuts, which is the potential's less what the bare slabs gain in DFT. Band edges are those of the unstrained bulk crystals in HSE06, plus any spin–orbit shift from r²SCAN in VASP, lined up by the atoms' potentials in each slab's middle, and followed to the interface along any field there.", "check_against_measurements": {"summary": "The barriers were compared with published measurements on 249 pairs, whatever face was measured and with a pair's two barriers related by its measured gap, and were 0.45 eV off for electrons and 0.53 for holes (root mean square), with the largest misses on wide gaps. Their differences between two substrates under one metal beat predicting none, though for electrons only narrowly without the gaps of over 5 eV, but those between two metals on one substrate didn't: they were 0.44 eV off against 0.38, though 70% of those measured at 0.2 eV or more had the right sign. The works were compared with those of 62 pairs, mostly from liquid drops on ceramics or glass and then raised by 28% (the median by which the solid metals' calculated surface energies exceed their liquids' measured surface tensions), and were 0.76 J/m² too high on average, most of all on nitrides, SiC and diamond, and their differences were worse than predicting none (1.04 against 0.54 J/m²). The dipole is unchecked. Where two metals' barriers were calculated to differ by 0.65 eV or more, the measured difference was typically a third of that, so a ranking of metals is the calculation's, and may not hold in real contacts. The 25 electron barriers that were calculated at 0.6 eV or less, with 1.5 eV or more for holes, were 0.5 eV too low on average. About a fifth of the library was added after this comparison: most of its magnets, ordered alloys and semimetals, every crystal of over 24 atoms, and those with Pr, Nd or a noble gas. Eleven electron barriers with those metals, seven of them Cr's, were then 0.77 eV off, or 0.43 without Cr on BN, which was 2.2 eV too low. Three more were stopped unfinished.", "properties": {"electron barrier": {"bar": "missed, with an error in a change of substrate of 0.63 eV, against a bar of 0.40 and 1.31 for predicting no change", "least_change_taken_as_resolved": "0.65 eV"}, "hole barrier": {"bar": "missed, with an error in a change of substrate of 0.80 eV, against a bar of 0.40 and 1.71 for predicting no change", "least_change_taken_as_resolved": "0.8 eV"}}, "failed": {"a barrier's change between two metals on one substrate": "an error of 0.44 eV, against a bar of 0.40 and 0.38 for predicting no change", "work of separation": "an error in a change of 1.04 J/m², against a bar of 0.45 and 0.54 for predicting no change"}}, "known_limit": "Against measurements of liquid metals on crystals with a gap, this method's works of separation did worse than predicting no change. They are those of ideal, clean faces, and can be many times the measured ones, above all on diamond, SiC and nitrides. Our DFT code often warns that a k-mesh, which is shifted off Γ, lacks the crystal's symmetry. For 107 bulk crystals with that warning, the HSE06 gaps were within 0.1 eV of VASP's. Its effect on the slabs is untested.", "warnings": ["Nothing tests how far the two crystals would react in time, or whether this interface could be grown. Other faces, endings or oxygen contents can give very different values."], "caution": "Some of these results are doubtful; see the notes after them.", "substrate": {"formula": "Nb2O5", "space_group": "C2/c", "lattice_lengths_A": [12.77, 4.868, 5.545], "face": "(100)", "cells_in_the_ending": 1, "outer_planes_before_relaxing": "O₂, Nb₂ at 0.8 Å, O₂ at 1.2 Å, O₂ at 2.5 Å", "on_the_relaxed_bare_face": "each element's outermost atom lies at a depth of 0.0 Å for O and 0.9 Å for Nb", "hse06_gap_eV": 4.11, "r2scan_rvv10_gap_without_spin_orbit_coupling_eV": 3.09, "spin_orbit_coupling_included": true, "bare_ionisation_energy_eV": 8.82, "bare_electron_affinity_eV": 4.71}, "film": {"formula": "PtGe", "space_group": "Pnma", "lattice_lengths_A": [5.757, 3.713, 6.092], "face": "(011)", "cells_in_the_ending": 1, "outer_planes_before_relaxing": "Ge₂, Pt₂ at 0.9 Å, Pt₂ at 1.3 Å, Ge₂ at 2.1 Å", "on_the_relaxed_bare_face": "each element's outermost atom lies at a depth of 0.0 Å for Ge and 1.1 Å for Pt", "note": "The lattice lengths are the unstrained crystal's, and the bare levels the strained film's.", "bare_work_function_eV": 4.9}, "fit": "2 cells of PtGe(011) on 3 of Nb₂O₅(100), with [100] along [001], in 81.0 Å² and 190 atoms; the film is strained by +2.4% and −3.7% in the plane and +1.8% along its normal", "values": {"electron_barrier_eV": 0.26, "hole_barrier_eV": 3.85, "work_of_separation_J_per_m2": 0.69, "shortest_distance_across_A": 1.85, "interface_dipole_eV": -0.07}, "standard_errors": {"electron_barrier_eV": 0.2, "hole_barrier_eV": 0.2, "interface_dipole_eV": 0.2}, "definitions": {"electron_barrier_eV": "The substrate's conduction edge less the Fermi level.", "hole_barrier_eV": "The Fermi level less the substrate's valence edge.", "work_of_separation_J_per_m2": "The energy to part the interface into two relaxed slabs, with the film still strained.", "shortest_distance_across_A": "The shortest distance between an atom of the substrate and one of the film.", "interface_dipole_eV": "How far joining raises the film's levels against the substrate's, from where a common vacuum level puts them.", "standard_errors": "Rough allowances for tied endings, a field in a slab, charge in r²SCAN's bands or a semimetal's gap on the k-mesh. They aren't statistical, and leave out the method's own error."}, "search": ["the learned potential PET-MAD, with D3's dispersion, relaxed 32 placings, and has a work of separation of 0.81 J/m² for this one", "Nb₂O₅ ends, before relaxing and in one cell of its face, in O₂, Nb₂ at 0.8 Å, O₂ at 1.2 Å, O₂ at 2.5 Å", "PtGe ends, before relaxing and in one cell of its face, in Ge₂, Pt₂ at 0.9 Å, Pt₂ at 1.3 Å, Ge₂ at 2.1 Å"], "other_endings": [], "bonding": "shortest distance across 1.85 Å (Ge–O, the film's atom first); contacts within 1.17 times their covalent radii and 0.7 Å of both atoms' shortest: Ge–O 2.5 per nm² at 1.85–1.87 Å, Ge–Nb 2.5 per nm² at 2.87–2.90 Å", "structure": {"cell_A": [[0.0, 5.545, 0.0], [-14.604, 0.0, 0.0], [0.0, 0.0, 44.8]], "symbols": "O O Nb Nb O O O O O O Nb Nb O O O O Nb Nb O O O O O O Nb Nb O O O O Nb Nb O O O O O O Nb Nb O O O O Nb Nb O O O O O O Nb Nb O O O O Nb Nb O O O O O O Nb Nb O O O O Nb Nb O O O O O O Nb Nb O O O O Nb Nb O O O O O O Nb Nb O O O O Nb Nb O O O O O O Nb Nb O O O O Nb Nb O O O O O O Nb Nb O O Ge Ge Pt Pt Pt Pt Ge Ge Ge Ge Pt Pt Pt Pt Ge Ge Ge Ge Pt Pt Pt Pt Ge Ge Ge Ge Pt Pt Pt Pt Ge Ge Ge Ge Pt Pt Pt Pt Ge Ge Ge Ge Pt Pt Pt Pt Ge Ge Ge Ge Pt Pt Pt Pt Ge Ge Ge Ge Pt Pt Pt Pt Ge Ge", "substrate_atoms": 126, "positions_from_the_learned_potential_A": [[-9.59, 5.12, 6.79], [-5.01, 2.35, 6.79], [-8.66, 3.54, 7.59], [-5.95, 0.77, 7.59], [-7.41, 2.12, 7.58], [-7.2, 4.9, 7.57], [-5.38, 0.87, 9.38], [-9.22, 3.64, 9.38], [-7.02, 2.78, 10.72], [-7.58, 0.01, 10.72], [-6.05, 1.32, 11.12], [-8.55, 4.09, 11.12], [-5.22, 4.97, 11.93], [-9.38, 2.2, 11.93], [-6.95, 1.14, 13.02], [-7.65, 3.91, 13.02], [-6.13, 4.81, 13.83], [-8.48, 2.03, 13.83], [-5.14, 3.34, 14.22], [-9.46, 0.57, 14.22], [-7.79, 2.5, 15.56], [-6.82, 5.27, 15.56], [-9.46, 4.43, 16.89], [-5.14, 1.66, 16.89], [-8.48, 2.97, 17.28], [-6.13, 0.19, 17.28], [-7.65, 1.09, 18.09], [-6.95, 3.86, 18.09], [-9.4, 2.8, 19.21], [-5.22, 0.02, 19.21], [-8.54, 0.9, 19.96], [-6.07, 3.66, 19.96], [-7.61, 4.98, 20.4], [-7.03, 2.21, 20.42], [-5.43, 4.16, 21.73], [-9.28, 1.38, 21.73], [-7.24, 0.29, 23.45], [-7.56, 3.09, 23.43], [-5.97, 4.19, 23.51], [-8.62, 1.54, 23.45], [-5.06, 2.69, 24.22], [-9.71, 0.12, 24.51], [-4.73, 5.12, 6.79], [-0.14, 2.35, 6.79], [-3.79, 3.54, 7.59], [-1.09, 0.77, 7.59], [-2.54, 2.12, 7.58], [-2.33, 4.9, 7.57], [-0.51, 0.87, 9.38], [-4.36, 3.64, 9.38], [-2.15, 2.78, 10.72], [-2.72, 0.01, 10.72], [-1.18, 1.32, 11.12], [-3.68, 4.09, 11.12], [-0.35, 4.97, 11.93], [-4.52, 2.2, 11.93], [-2.08, 1.14, 13.02], [-2.79, 3.91, 13.02], [-1.26, 4.81, 13.83], [-3.61, 2.03, 13.83], [-0.28, 3.34, 14.22], [-4.59, 0.57, 14.22], [-2.92, 2.5, 15.56], [-1.95, 5.27, 15.56], [-4.59, 4.43, 16.89], [-0.28, 1.66, 16.89], [-3.61, 2.97, 17.28], [-1.26, 0.19, 17.28], [-2.79, 1.09, 18.09], [-2.08, 3.86, 18.09], [-4.52, 2.79, 19.2], [-0.34, 0.03, 19.21], [-3.67, 0.89, 19.95], [-1.2, 3.67, 19.96], [-2.71, 4.98, 20.42], [-2.13, 2.2, 20.39], [-0.49, 4.08, 21.76], [-4.31, 1.42, 21.71], [-2.13, 0.32, 23.37], [-2.59, 3.1, 23.55], [-1.11, 4.21, 23.49], [-3.71, 1.45, 23.46], [-0.12, 2.71, 24.34], [-4.66, 5.48, 24.1], [-14.46, 5.12, 6.79], [-9.88, 2.35, 6.79], [-13.53, 3.54, 7.59], [-10.82, 0.77, 7.59], [-12.27, 2.12, 7.58], [-12.07, 4.9, 7.57], [-10.25, 0.87, 9.38], [-14.09, 3.64, 9.38], [-11.89, 2.78, 10.72], [-12.45, 0.01, 10.72], [-10.92, 1.32, 11.12], [-13.42, 4.09, 11.12], [-10.09, 4.97, 11.93], [-14.25, 2.2, 11.93], [-11.82, 1.14, 13.02], [-12.52, 3.91, 13.02], [-11.0, 4.81, 13.83], [-13.35, 2.03, 13.83], [-10.01, 3.34, 14.22], [-14.33, 0.57, 14.22], [-12.66, 2.5, 15.56], [-11.68, 5.27, 15.56], [-14.33, 4.43, 16.89], [-10.01, 1.66, 16.89], [-13.35, 2.97, 17.28], [-11.0, 0.19, 17.28], [-12.52, 1.09, 18.09], [-11.82, 3.86, 18.09], [-14.25, 2.8, 19.21], [-10.09, 0.03, 19.2], [-13.41, 0.9, 19.95], [-10.93, 3.68, 19.96], [-12.45, 5.0, 20.41], [-11.9, 2.24, 20.42], [-10.22, 4.18, 21.75], [-14.14, 1.31, 21.75], [-12.05, 0.29, 23.54], [-12.37, 3.08, 23.26], [-10.89, 4.22, 23.47], [-13.48, 1.54, 23.45], [-9.96, 2.84, 24.32], [-14.39, 5.44, 24.5], [-1.39, 2.4, 38.01], [-12.34, 3.21, 38.01], [-2.91, 4.2, 37.03], [-13.86, 1.41, 37.03], [-14.44, 4.15, 36.89], [-3.48, 1.46, 36.88], [-1.37, 0.37, 35.99], [-12.32, 5.25, 36.0], [-14.11, 2.56, 34.86], [-3.15, 3.06, 34.86], [-1.09, 4.24, 33.9], [-12.05, 1.38, 33.9], [-12.53, 4.18, 33.65], [-1.56, 1.45, 33.64], [-14.07, 0.37, 32.68], [-3.14, 5.26, 32.7], [-12.15, 2.49, 31.65], [-1.18, 3.14, 31.64], [-13.7, 4.22, 30.6], [-2.76, 1.4, 30.71], [-3.21, 4.15, 30.44], [-14.16, 1.47, 30.43], [-12.12, 0.28, 29.4], [-1.17, 5.34, 29.5], [-2.98, 2.47, 28.36], [-13.88, 3.13, 28.27], [-4.46, 4.27, 27.55], [-0.88, 1.41, 27.53], [-1.44, 4.21, 27.3], [-12.29, 1.45, 27.19], [-2.95, 0.47, 26.31], [-13.98, 5.32, 26.31], [-8.69, 2.4, 38.01], [-5.04, 3.21, 38.01], [-10.21, 4.2, 37.03], [-6.56, 1.41, 37.03], [-7.13, 4.15, 36.89], [-10.78, 1.46, 36.88], [-8.67, 0.37, 35.99], [-5.02, 5.25, 36.0], [-6.81, 2.56, 34.86], [-10.45, 3.06, 34.86], [-8.4, 4.24, 33.9], [-4.74, 1.38, 33.9], [-5.22, 4.18, 33.65], [-8.87, 1.45, 33.64], [-6.77, 0.37, 32.68], [-10.44, 5.26, 32.7], [-4.85, 2.49, 31.65], [-8.48, 3.14, 31.64], [-6.4, 4.23, 30.7], [-10.08, 1.41, 30.65], [-10.54, 4.16, 30.44], [-6.89, 1.48, 30.42], [-4.82, 0.3, 29.51], [-8.48, 5.35, 29.5], [-10.28, 2.54, 28.31], [-6.58, 3.15, 28.36], [-11.85, 4.24, 27.19], [-8.15, 1.35, 27.42], [-8.66, 4.14, 27.37], [-5.1, 1.44, 27.37], [-10.15, 0.35, 26.3], [-6.54, 5.16, 26.29]], "relaxed_positions_A": [[-9.59, 5.12, 6.79], [-5.01, 2.35, 6.79], [-8.66, 3.54, 7.59], [-5.95, 0.77, 7.59], [-7.41, 2.12, 7.58], [-7.2, 4.9, 7.57], [-5.38, 0.87, 9.38], [-9.22, 3.64, 9.38], [-7.02, 2.78, 10.72], [-7.58, 0.01, 10.72], [-6.05, 1.32, 11.12], [-8.55, 4.09, 11.12], [-5.22, 4.97, 11.93], [-9.38, 2.2, 11.93], [-6.95, 1.14, 13.02], [-7.65, 3.91, 13.02], [-6.13, 4.81, 13.83], [-8.48, 2.03, 13.83], [-5.14, 3.34, 14.22], [-9.46, 0.57, 14.22], [-7.79, 2.5, 15.56], [-6.82, 5.27, 15.56], [-9.46, 4.43, 16.89], [-5.14, 1.66, 16.89], [-8.48, 2.97, 17.28], [-6.13, 0.19, 17.28], [-7.65, 1.09, 18.09], [-6.95, 3.86, 18.09], [-9.4, 2.81, 19.19], [-5.22, 0.02, 19.2], [-8.55, 0.92, 19.99], [-6.04, 3.69, 20.02], [-7.61, 4.99, 20.38], [-7.05, 2.22, 20.41], [-5.44, 4.16, 21.73], [-9.31, 1.35, 21.72], [-7.25, 0.29, 23.4], [-7.57, 3.09, 23.36], [-5.98, 4.16, 23.6], [-8.6, 1.52, 23.44], [-5.08, 2.65, 24.23], [-9.73, 0.16, 24.47], [-4.73, 5.12, 6.79], [-0.14, 2.35, 6.79], [-3.79, 3.54, 7.59], [-1.09, 0.77, 7.59], [-2.54, 2.12, 7.58], [-2.33, 4.9, 7.57], [-0.51, 0.87, 9.38], [-4.36, 3.64, 9.38], [-2.15, 2.78, 10.72], [-2.72, 0.01, 10.72], [-1.18, 1.32, 11.12], [-3.68, 4.09, 11.12], [-0.35, 4.97, 11.93], [-4.52, 2.2, 11.93], [-2.08, 1.14, 13.02], [-2.79, 3.91, 13.02], [-1.26, 4.81, 13.83], [-3.61, 2.03, 13.83], [-0.28, 3.34, 14.22], [-4.59, 0.57, 14.22], [-2.92, 2.5, 15.56], [-1.95, 5.27, 15.56], [-4.59, 4.43, 16.89], [-0.28, 1.66, 16.89], [-3.61, 2.97, 17.28], [-1.26, 0.19, 17.28], [-2.79, 1.09, 18.09], [-2.08, 3.86, 18.09], [-4.51, 2.8, 19.2], [-0.34, 0.03, 19.19], [-3.69, 0.92, 20.0], [-1.19, 3.7, 19.99], [-2.7, 5.0, 20.41], [-2.13, 2.22, 20.38], [-0.47, 4.07, 21.75], [-4.3, 1.4, 21.72], [-2.1, 0.33, 23.3], [-2.61, 3.13, 23.56], [-1.11, 4.2, 23.49], [-3.65, 1.44, 23.53], [-0.14, 2.69, 24.29], [-4.64, 5.45, 24.04], [-14.46, 5.12, 6.79], [-9.88, 2.35, 6.79], [-13.53, 3.54, 7.59], [-10.82, 0.77, 7.59], [-12.27, 2.12, 7.58], [-12.07, 4.9, 7.57], [-10.25, 0.87, 9.38], [-14.09, 3.64, 9.38], [-11.89, 2.78, 10.72], [-12.45, 0.01, 10.72], [-10.92, 1.32, 11.12], [-13.42, 4.09, 11.12], [-10.09, 4.97, 11.93], [-14.25, 2.2, 11.93], [-11.82, 1.14, 13.02], [-12.52, 3.91, 13.02], [-11.0, 4.81, 13.83], [-13.35, 2.03, 13.83], [-10.01, 3.34, 14.22], [-14.33, 0.57, 14.22], [-12.66, 2.5, 15.56], [-11.68, 5.27, 15.56], [-14.33, 4.43, 16.89], [-10.01, 1.66, 16.89], [-13.35, 2.97, 17.28], [-11.0, 0.19, 17.28], [-12.52, 1.09, 18.09], [-11.82, 3.86, 18.09], [-14.25, 2.8, 19.19], [-10.09, 0.03, 19.18], [-13.42, 0.93, 19.99], [-10.91, 3.71, 19.99], [-12.43, 5.02, 20.39], [-11.91, 2.26, 20.4], [-10.22, 4.16, 21.75], [-14.11, 1.3, 21.76], [-12.07, 0.23, 23.53], [-12.34, 3.03, 23.27], [-10.87, 4.21, 23.5], [-13.46, 1.52, 23.49], [-9.91, 2.86, 24.34], [-14.4, 5.4, 24.49], [-1.32, 2.44, 37.88], [-12.27, 3.25, 37.88], [-2.84, 4.24, 36.9], [-13.79, 1.45, 36.9], [-14.37, 4.19, 36.76], [-3.41, 1.5, 36.75], [-1.3, 0.4, 35.86], [-12.25, 5.29, 35.87], [-14.04, 2.6, 34.73], [-3.08, 3.1, 34.73], [-1.02, 4.28, 33.77], [-11.98, 1.42, 33.78], [-12.46, 4.21, 33.52], [-1.49, 1.49, 33.51], [-14.0, 0.41, 32.55], [-3.07, 5.3, 32.57], [-12.08, 2.52, 31.52], [-1.11, 3.18, 31.51], [-13.59, 4.22, 30.48], [-2.66, 1.47, 30.6], [-3.23, 4.22, 30.32], [-14.18, 1.47, 30.31], [-12.09, 0.39, 29.32], [-1.14, 5.33, 29.41], [-2.99, 2.5, 28.24], [-13.9, 3.19, 28.15], [-4.46, 4.29, 27.41], [-0.87, 1.47, 27.41], [-1.51, 4.28, 27.2], [-12.35, 1.47, 27.06], [-2.99, 0.52, 26.21], [-14.01, 5.32, 26.29], [-8.62, 2.44, 37.88], [-4.97, 3.25, 37.88], [-10.14, 4.24, 36.9], [-6.49, 1.45, 36.9], [-7.06, 4.19, 36.76], [-10.71, 1.5, 36.75], [-8.6, 0.4, 35.86], [-4.95, 5.29, 35.87], [-6.74, 2.6, 34.73], [-10.38, 3.1, 34.73], [-8.33, 4.28, 33.77], [-4.67, 1.42, 33.78], [-5.16, 4.21, 33.52], [-8.8, 1.49, 33.51], [-6.7, 0.41, 32.55], [-10.37, 5.3, 32.57], [-4.78, 2.52, 31.52], [-8.41, 3.18, 31.51], [-6.31, 4.23, 30.6], [-9.97, 1.49, 30.55], [-10.57, 4.25, 30.28], [-6.9, 1.48, 30.28], [-4.79, 0.36, 29.41], [-8.45, 5.33, 29.41], [-10.3, 2.53, 28.19], [-6.6, 3.2, 28.23], [-11.84, 4.26, 27.13], [-8.13, 1.4, 27.31], [-8.72, 4.19, 27.27], [-5.14, 1.45, 27.26], [-10.18, 0.42, 26.27], [-6.58, 5.19, 26.21]], "largest_force_eV_per_A": 0.04}, "notes_on_the_results": {"warnings": ["Alone, the slab of Nb₂O₅ has states deep in its gap, as a face that isn't fully reconstructed does. Its bare levels, the dipole and the work may therefore be far from a real surface's, and so may the line-up where the crystals hardly bond.", "The Fermi level has reached r²SCAN's own conduction band, whose carriers hold it back, so the barriers are less sure. The edges are read just behind the relaxed atoms."]}, "run_times": ["structure search with the learned potential PET-MAD and D3 (190 atoms): 519 s on 16 vCPUs (AMD EPYC).", "r²SCAN+rVV10 potentials and edges of a bulk crystal in our DFT code (14 atoms): 8 s on 16 vCPUs (Intel Xeon).", "HSE06 band edges of a bulk crystal in our DFT code (14 atoms): 19 s on 16 vCPUs (Intel Xeon).", "r²SCAN+rVV10 relaxation of a slab in our DFT code, 3 runs (64 to 190 atoms): 235 to 1,097 s each on 16 vCPUs (AMD EPYC, Intel Xeon).", "r²SCAN+rVV10 single point of a slab in our DFT code, 3 runs (64 to 190 atoms): 52 to 596 s each on 16 vCPUs (Intel Xeon)."]}